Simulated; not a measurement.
{"material": "Pmmn RuB₂(100) on R-3m KErS₂(0001)", "family": "metals on semiconductors and insulators", "design": {"substrate": "KErS2", "film": "RuB2", "fit": 1}, "method": "One abrupt interface between two stoichiometric slabs in vacuum, at 0 K, with the film strained to the substrate. Indices are on the axes of each space group's standard setting. Each crystal was relaxed beforehand in r²SCAN+rVV10 in VASP. The learned potential PET-MAD ranked its faces and endings, and with D3 chose the arrangement, and but for magnetic metals and some other magnets set the film's thinning and inner displacements and each slab's far face, which DFT holds as they are. r²SCAN+rVV10 in our DFT code (PAW, 480 eV, dipole correction) relaxed up to 6 Å on each side of the interface, and the same atoms of each slab alone, for up to three pairs of endings. The values are those of the pair with the highest work of separation less the cost of its two cuts, which is the potential's less what the bare slabs gain in DFT. Band edges are those of the unstrained bulk crystals in HSE06, plus any spin–orbit shift from r²SCAN in VASP, lined up by the atoms' potentials in each slab's middle, and followed to the interface along any field there.", "check_against_measurements": {"summary": "The barriers were compared with published measurements on 249 pairs, whatever face was measured and with a pair's two barriers related by its measured gap, and were 0.45 eV off for electrons and 0.53 for holes (root mean square), with the largest misses on wide gaps. Their differences between two substrates under one metal beat predicting none, though for electrons only narrowly without the gaps of over 5 eV, but those between two metals on one substrate didn't: they were 0.44 eV off against 0.38, though 70% of those measured at 0.2 eV or more had the right sign. The works were compared with those of 62 pairs, mostly from liquid drops on ceramics or glass and then raised by 28% (the median by which the solid metals' calculated surface energies exceed their liquids' measured surface tensions), and were 0.76 J/m² too high on average, most of all on nitrides, SiC and diamond, and their differences were worse than predicting none (1.04 against 0.54 J/m²). The dipole is unchecked. Where two metals' barriers were calculated to differ by 0.65 eV or more, the measured difference was typically a third of that, so a ranking of metals is the calculation's, and may not hold in real contacts. The 25 electron barriers that were calculated at 0.6 eV or less, with 1.5 eV or more for holes, were 0.5 eV too low on average. About a fifth of the library was added after this comparison: most of its magnets, ordered alloys and semimetals, every crystal of over 24 atoms, and those with Pr, Nd or a noble gas. Eleven electron barriers with those metals, seven of them Cr's, were then 0.77 eV off, or 0.43 without Cr on BN, which was 2.2 eV too low. Three more were stopped unfinished.", "properties": {"electron barrier": {"bar": "missed, with an error in a change of substrate of 0.63 eV, against a bar of 0.40 and 1.31 for predicting no change", "least_change_taken_as_resolved": "0.65 eV"}, "hole barrier": {"bar": "missed, with an error in a change of substrate of 0.80 eV, against a bar of 0.40 and 1.71 for predicting no change", "least_change_taken_as_resolved": "0.8 eV"}}, "failed": {"a barrier's change between two metals on one substrate": "an error of 0.44 eV, against a bar of 0.40 and 0.38 for predicting no change", "work of separation": "an error in a change of 1.04 J/m², against a bar of 0.45 and 0.54 for predicting no change"}}, "known_limit": "Against measurements of liquid metals on crystals with a gap, this method's works of separation did worse than predicting no change. They are those of ideal, clean faces, and can be many times the measured ones, above all on diamond, SiC and nitrides. Where our DFT code holds a lanthanide's 4f shell in the core, it uses pslibrary's PAW files with an added f projector. That projector was set by agreement with VASP, so a repeat in VASP isn't wholly independent.", "warnings": ["The 4f electrons of Er are held in the core, as for a trivalent atom, by pslibrary's PAW files with an added f projector that was set by agreement with VASP.", "Nothing tests how far the two crystals would react in time, or whether this interface could be grown. Other faces, endings or oxygen contents can give very different values."], "caution": "Some of these results are doubtful; see the notes after them.", "substrate": {"formula": "KErS2", "space_group": "R-3m", "lattice_lengths_A": [3.98, 3.98, 21.797], "face": "(0001)", "cells_in_the_ending": 2, "outer_planes_before_relaxing": "K, S₂ at 2.2 Å", "on_the_relaxed_bare_face": "each element's outermost atom lies at a depth of 0.0 Å for K, 1.8 Å for S and 3.3 Å for Er", "hse06_gap_eV": 3.2, "r2scan_rvv10_gap_without_spin_orbit_coupling_eV": 2.67, "spin_orbit_coupling_included": true, "bare_ionisation_energy_eV": 2.27, "bare_electron_affinity_eV": -0.93}, "film": {"formula": "RuB2", "space_group": "Pmmn", "lattice_lengths_A": [2.861, 4.645, 4.038], "face": "(100)", "cells_in_the_ending": 1, "outer_planes_before_relaxing": "RuB₂, RuB₂ at 1.4 Å, RuB₂ at 2.9 Å", "on_the_relaxed_bare_face": "each element's outermost atom lies at a depth of 0.0 Å for B and 0.2 Å for Ru", "note": "The lattice lengths are the unstrained crystal's, and the bare levels the strained film's.", "bare_work_function_eV": 5.21}, "fit": "3 cells of RuB₂(100) on 4 of KErS₂(0001), with [001] along [11-20], in 54.9 Å² and 120 atoms; the film is strained by −1.1% and −1.4% in the plane and +1.1% along its normal", "values": {"electron_barrier_eV": 2.95, "hole_barrier_eV": 0.24, "work_of_separation_J_per_m2": 0.41, "shortest_distance_across_A": 3.02, "interface_dipole_eV": 3.18}, "standard_errors": {"electron_barrier_eV": 0.2, "hole_barrier_eV": 0.2, "interface_dipole_eV": 0.2}, "definitions": {"electron_barrier_eV": "The substrate's conduction edge less the Fermi level.", "hole_barrier_eV": "The Fermi level less the substrate's valence edge.", "work_of_separation_J_per_m2": "The energy to part the interface into two relaxed slabs, with the film still strained.", "shortest_distance_across_A": "The shortest distance between an atom of the substrate and one of the film.", "interface_dipole_eV": "How far joining raises the film's levels against the substrate's, from where a common vacuum level puts them.", "standard_errors": "Rough allowances for tied endings, a field in a slab, charge in r²SCAN's bands or a semimetal's gap on the k-mesh. They aren't statistical, and leave out the method's own error."}, "search": ["the learned potential PET-MAD, with D3's dispersion, relaxed 32 placings, and has a work of separation of 0.60 J/m² for this one", "KErS₂(0001) is made neutral by a partly filled outer plane, and ends, before relaxing and in 2 cells of its face, in K, S₂ at 2.2 Å", "RuB₂ ends, before relaxing and in one cell of its face, in RuB₂, RuB₂ at 1.4 Å, RuB₂ at 2.9 Å", "the potential has no spin, and was given Y in place of Er"], "other_endings": [], "bonding": "shortest distance across 3.02 Å (B–K, the film's atom first); contacts within 1.17 times their covalent radii and 0.7 Å of both atoms' shortest: B–K 3.6 per nm² at 3.02–3.03 Å, Ru–K 1.8 per nm² at 3.70 Å", "structure": {"cell_A": [[-1.99, 3.446, 0.0], [-11.939, -6.893, 0.0], [0.0, 0.0, 48.0]], "symbols": "K S S Er Er S S K K S S Er Er S S K K S S Er Er S S K K S S Er Er S S K K S S Er Er S S K K S S Er Er S S K Ru B B Ru B B Ru B B Ru B B Ru B B Ru B B Ru B B Ru B B Ru B B Ru B B Ru B B Ru B B Ru B B Ru B B Ru B B Ru B B Ru B B Ru B B Ru B B Ru B B Ru B B Ru B B Ru B B Ru B B", "substrate_atoms": 48, "positions_from_the_learned_potential_A": [[-4.0, -0.01, 6.98], [-5.97, -1.15, 8.87], [-1.99, -1.15, 8.84], [-1.98, 1.15, 10.34], [-4.0, -2.31, 10.37], [-3.97, 0.01, 11.86], [-5.98, -3.45, 11.86], [-1.99, -1.15, 14.0], [-5.97, -1.15, 14.0], [-3.98, -2.3, 16.17], [-1.99, 1.15, 16.17], [-5.97, -3.45, 17.63], [-3.98, 0.0, 17.63], [-1.99, -1.15, 19.1], [-5.97, -1.15, 19.1], [-1.99, 1.15, 21.27], [-3.98, -2.3, 21.27], [-3.97, 0.0, 23.31], [-7.97, -0.01, 23.28], [-5.98, -1.16, 24.82], [-3.96, 2.3, 24.9], [-2.04, 1.11, 26.4], [-4.01, -2.31, 26.28], [-4.22, -0.14, 28.32], [-9.97, -3.46, 6.98], [-11.94, -4.59, 8.87], [-7.96, -4.6, 8.84], [-7.95, -2.29, 10.34], [-9.97, -5.75, 10.37], [-9.94, -3.44, 11.86], [-0.01, -0.01, 11.86], [-7.96, -4.6, 14.0], [-11.94, -4.6, 14.0], [-9.95, -5.74, 16.17], [-7.96, -2.3, 16.17], [-11.94, -6.89, 17.63], [-9.95, -3.45, 17.63], [-7.96, -4.6, 19.1], [-11.94, -4.6, 19.1], [-7.96, -2.3, 21.27], [-9.95, -5.74, 21.27], [-9.99, -3.47, 23.36], [-13.89, -3.43, 23.41], [-11.96, -4.62, 25.02], [-9.94, -1.15, 24.86], [-7.92, -2.28, 26.27], [-11.89, -2.27, 26.45], [-9.72, -3.31, 28.36], [-1.32, 2.14, 40.94], [-9.04, -4.56, 41.02], [-11.55, -6.01, 41.02], [-11.87, -2.56, 39.73], [-10.08, -3.88, 39.7], [-11.63, -4.78, 39.7], [-1.32, 2.14, 38.17], [-9.1, -4.59, 38.23], [-11.51, -5.98, 38.23], [-11.86, -2.59, 36.79], [-10.05, -3.9, 36.78], [-11.63, -4.81, 36.78], [-1.31, 2.11, 35.33], [-9.09, -4.61, 35.35], [-11.49, -6.0, 35.35], [-11.84, -2.62, 33.96], [-10.03, -3.93, 33.89], [-11.6, -4.84, 33.9], [-1.29, 2.08, 32.4], [-9.05, -4.65, 32.44], [-11.48, -6.04, 32.45], [-11.85, -2.62, 31.19], [-10.12, -3.98, 31.15], [-11.58, -4.83, 31.09], [-9.28, -2.46, 40.94], [-5.06, -2.26, 41.02], [-7.57, -3.72, 41.02], [-7.89, -0.26, 39.73], [-6.1, -1.58, 39.7], [-7.65, -2.48, 39.7], [-9.28, -2.46, 38.17], [-5.12, -2.29, 38.23], [-7.53, -3.68, 38.23], [-7.88, -0.29, 36.79], [-6.07, -1.6, 36.78], [-7.65, -2.52, 36.78], [-9.26, -2.48, 35.32], [-5.11, -2.32, 35.34], [-7.51, -3.7, 35.34], [-7.86, -0.32, 33.94], [-6.05, -1.64, 33.88], [-7.63, -2.55, 33.88], [-9.25, -2.52, 32.37], [-5.07, -2.35, 32.42], [-7.5, -3.75, 32.42], [-7.85, -0.34, 31.17], [-6.1, -1.68, 31.09], [-7.56, -2.52, 31.1], [-5.3, -0.16, 40.94], [-1.08, 0.03, 41.02], [-3.59, -1.42, 41.02], [-3.91, 2.04, 39.73], [-2.12, 0.71, 39.7], [-3.67, -0.18, 39.7], [-5.3, -0.16, 38.17], [-1.14, 0.01, 38.23], [-3.55, -1.38, 38.23], [-3.9, 2.01, 36.79], [-2.09, 0.7, 36.78], [-3.67, -0.22, 36.78], [-5.29, -0.19, 35.32], [-1.13, -0.02, 35.35], [-3.53, -1.41, 35.35], [-3.88, 1.98, 33.96], [-2.07, 0.66, 33.9], [-3.65, -0.25, 33.9], [-5.26, -0.22, 32.37], [-1.1, -0.04, 32.44], [-3.51, -1.46, 32.44], [-3.86, 1.98, 31.2], [-2.09, 0.65, 31.08], [-3.56, -0.2, 31.16]], "relaxed_positions_A": [[-4.0, -0.01, 6.98], [-5.97, -1.15, 8.87], [-1.99, -1.15, 8.84], [-1.98, 1.15, 10.34], [-4.0, -2.31, 10.37], [-3.97, 0.01, 11.86], [-5.98, -3.45, 11.86], [-1.99, -1.15, 14.0], [-5.97, -1.15, 14.0], [-3.98, -2.3, 16.17], [-1.99, 1.15, 16.17], [-5.97, -3.45, 17.63], [-3.98, 0.0, 17.63], [-1.99, -1.15, 19.1], [-5.97, -1.15, 19.1], [-1.99, 1.15, 21.27], [-3.98, -2.3, 21.27], [-3.98, 0.01, 23.38], [-7.96, 0.01, 23.37], [-5.99, -1.15, 24.86], [-3.97, 2.31, 24.88], [-2.02, 1.14, 26.33], [-4.0, -2.3, 26.28], [-4.09, -0.05, 28.28], [-9.97, -3.46, 6.98], [-11.94, -4.59, 8.87], [-7.96, -4.6, 8.84], [-7.95, -2.29, 10.34], [-9.97, -5.75, 10.37], [-9.94, -3.44, 11.86], [-0.01, -0.01, 11.86], [-7.96, -4.6, 14.0], [-11.94, -4.6, 14.0], [-9.95, -5.74, 16.17], [-7.96, -2.3, 16.17], [-11.94, -6.89, 17.63], [-9.95, -3.45, 17.63], [-7.96, -4.6, 19.1], [-11.94, -4.6, 19.1], [-7.96, -2.3, 21.27], [-9.95, -5.74, 21.27], [-9.97, -3.45, 23.41], [-13.91, -3.43, 23.43], [-11.96, -4.6, 24.96], [-9.94, -1.13, 24.87], [-7.95, -2.28, 26.28], [-11.92, -2.27, 26.36], [-9.84, -3.36, 28.31], [-1.32, 2.12, 41.11], [-9.04, -4.58, 41.18], [-11.55, -6.03, 41.18], [-11.87, -2.58, 39.9], [-10.07, -3.9, 39.87], [-11.62, -4.8, 39.86], [-1.32, 2.12, 38.34], [-9.1, -4.6, 38.4], [-11.5, -5.99, 38.4], [-11.86, -2.61, 36.95], [-10.05, -3.92, 36.95], [-11.62, -4.83, 36.95], [-1.31, 2.11, 35.47], [-9.09, -4.62, 35.5], [-11.49, -6.01, 35.5], [-11.84, -2.63, 34.12], [-10.02, -3.94, 34.03], [-11.61, -4.86, 34.04], [-1.3, 2.09, 32.51], [-9.06, -4.65, 32.59], [-11.49, -6.05, 32.6], [-11.83, -2.67, 31.39], [-10.08, -4.01, 31.25], [-11.56, -4.86, 31.22], [-9.28, -2.48, 41.11], [-5.06, -2.28, 41.18], [-7.57, -3.73, 41.18], [-7.89, -0.28, 39.9], [-6.09, -1.6, 39.87], [-7.64, -2.5, 39.86], [-9.28, -2.47, 38.34], [-5.12, -2.31, 38.4], [-7.52, -3.7, 38.4], [-7.88, -0.31, 36.95], [-6.07, -1.62, 36.95], [-7.64, -2.54, 36.95], [-9.27, -2.49, 35.46], [-5.12, -2.33, 35.49], [-7.51, -3.71, 35.49], [-7.86, -0.34, 34.11], [-6.05, -1.65, 34.03], [-7.64, -2.56, 34.02], [-9.26, -2.51, 32.49], [-5.09, -2.35, 32.58], [-7.5, -3.75, 32.57], [-7.84, -0.36, 31.36], [-6.09, -1.7, 31.21], [-7.57, -2.55, 31.2], [-5.3, -0.18, 41.11], [-1.08, 0.01, 41.18], [-3.59, -1.44, 41.18], [-3.91, 2.02, 39.9], [-2.11, 0.7, 39.87], [-3.67, -0.2, 39.86], [-5.3, -0.18, 38.34], [-1.14, -0.01, 38.4], [-3.54, -1.4, 38.4], [-3.9, 1.99, 36.95], [-2.09, 0.68, 36.95], [-3.67, -0.24, 36.95], [-5.29, -0.19, 35.46], [-1.14, -0.03, 35.5], [-3.53, -1.41, 35.5], [-3.88, 1.96, 34.12], [-2.07, 0.65, 34.04], [-3.66, -0.26, 34.04], [-5.28, -0.21, 32.5], [-1.1, -0.05, 32.6], [-3.53, -1.46, 32.59], [-3.86, 1.94, 31.39], [-2.1, 0.6, 31.23], [-3.57, -0.25, 31.25]], "largest_force_eV_per_A": 0.064}, "notes_on_the_results": {"warnings": ["KErS₂'s bare levels, and so the dipole, are those of its partly filled plane, and may be far from a real surface's. So may the line-up, where the crystals hardly bond.", "The Fermi level has reached r²SCAN's own valence band, whose carriers hold it back, so the barriers are less sure. The edges are read just behind the relaxed atoms."]}, "run_times": ["structure search with the learned potential PET-MAD and D3 (120 atoms): 202 s on 16 vCPUs (AMD EPYC).", "r²SCAN+rVV10 potentials and edges of a bulk crystal in our DFT code (4 atoms): 4 s on 16 vCPUs (AMD EPYC).", "HSE06 band edges of a bulk crystal in our DFT code (4 atoms): 20 s on 16 vCPUs (AMD EPYC).", "r²SCAN+rVV10 relaxation of a slab in our DFT code, 3 runs (48 to 120 atoms): 86 to 1,123 s each on 16 vCPUs (Intel Xeon).", "r²SCAN+rVV10 single point of a slab in our DFT code, 3 runs (48 to 120 atoms): 31 to 381 s each on 16 vCPUs (AMD EPYC, Intel Xeon)."]}